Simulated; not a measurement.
{"formula": "Cu2MnCr3Se8", "space_group": "R-3m", "property": "magnetic ground state among collinear orders", "method": {"name": "r²SCAN", "program": "dft", "known_error": "On metals of V to Ni other than oxides and halides in our tests, it told rightly whether a magnet has a net moment or is an antiferromagnet in 82 of 96, made strong magnets' net moments 14% too large on average, and gave moments to 13 of 22 that have no magnetic order. Its competing phases and elements may have used one too. Put on one zero, their energies agreed within 0.13 meV per atom in nine of ten, but about one magnetic run in fifty ended in another state."}, "notes": ["The moments are spins alone, and a site's is that within a sphere whose radius is about 0.4 of its atom's shortest bond.", "A label such as Se1 counts that element's sites, in the structure's order.", "The polarisation is averaged over about 0.1 eV.", "Moments that are too large can reverse the polarisation's sign, as they do in iron.", "In our tests r²SCAN made most magnetic metals' net moments too large, a few by over half. A weak moment can be several times too large, and even a large one may not be real.", "Without a U, r²SCAN can turn an insulating sulfide or selenide with moments into a metal, as r²SCAN did GaV₄S₈ in our tests, though most such metals had no gap in HSE06 either."], "caution": "Some of these results are doubtful; see the notes after them.", "structure": {"cell": {"a": 7.331, "c": 18.055}, "sites": [["Cu", "6c", 0, 0, 0.3733], ["Mn", "3a", 0, 0, 0], ["Cr", "9d", 0.5, 0, 0.5], ["Se", "6c", 0, 0, 0.2421], ["Se", "18h", 0.1571, 0.8429, 0.0857]], "relaxed_in": "r²SCAN", "starting_structure": "a guess, made by putting other elements into another crystal's structure, and relaxing or resizing it with learned potentials"}, "values": {"magnetic_order": "ferromagnetic", "kind_of_order_is_decided_in_this_method": true, "net_moment_μB_per_formula_unit": 11.24, "magnetisation_T": 0.47, "site_moments_μB": {"Cu": -0.16, "Mn": 3.51, "Cr": 2.87, "Se1": -0.13, "Se2": -0.15}, "spin_polarisation_at_fermi_level_percent": 61, "list_of_orders": [{"order": "parallel spins", "energy_meV_per_magnetic_atom": 0}, {"order": "spins opposed in 1/3 of the Cr–Cr pairs at 3.67 Å, 1/6 of the Cr–Mn pairs at 3.68 Å and 2/3 of the Cr–Cr pairs at 6.35 Å", "energy_meV_per_magnetic_atom": 29}, {"order": "spins opposed in none of the Cr–Cr pairs at 3.67 Å, half of the Cr–Mn pairs at 3.68 Å and none of the Cr–Cr pairs at 6.35 Å", "energy_meV_per_magnetic_atom": 34}, {"order": "Cr opposed to Mn (spins opposed in none of the Cr–Cr pairs at 3.67 Å, all of the Cr–Mn pairs at 3.68 Å and none of the Cr–Cr pairs at 6.35 Å)", "energy_meV_per_magnetic_atom": 66}]}, "ground_state": {"method": "r²SCAN", "program": "dft", "energy_above_hull_meV_per_atom": 0}, "notes_on_the_results": {"notes": ["By their coarse meshes of k-points, the list's energies can be several meV off.", "This is the lowest state found from eight collinear starts. The list's distances and energies, per Mn or Cr atom, are from rougher runs with fewer k-points, on the structure relaxed from parallel spins. With the two compared states relaxed and with the full k-points, the best other state lies 26 meV per Mn or Cr atom higher. The list leaves out further states, from +49 up.", "It isn't a half-metal: the minority spin has a gap of 0.53 eV, but the Fermi level lies 0.27 eV below it."]}}